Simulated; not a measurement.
{"title": "A molecule breaks one of a surface atom's bonds (the etchant: HCl; the proton's relay: none; the surface: β-Si₃N₄(0001) with 6.0 NH₂ and 6.0 NH per nm²; the site: 1; the bond: to *NH (a back bond); the atom's end groups: (CH₃); the atom's bonds to the solid: 3)", "sort": "a molecule breaks one of a surface atom's bonds", "series": [{"series": "A molecule breaks one of a surface atom's bonds (the proton's relay: none; the surface: β-Si₃N₄(0001) with 6.0 NH₂ and 6.0 NH per nm²; the site: 1; the bond: to *NH (a back bond); the atom's end groups: (CH₃); the atom's bonds to the solid: 3)", "what_changes": "the etchant", "here": "HCl"}, {"series": "A molecule breaks one of a surface atom's bonds (the etchant: HCl; the proton's relay: none; the surface: β-Si₃N₄(0001) with 6.0 NH₂ and 6.0 NH per nm²; the site: 1; the bond: to *NH (a back bond); the atom's bonds to the solid: 3)", "what_changes": "the atom's end groups", "here": "(CH₃)"}, {"series": "A molecule breaks one of a surface atom's bonds (the etchant: HCl; the proton's relay: none; the atom's end groups: (CH₃); the atom's bonds to the solid: 3; the kind of bond: one to the solid)", "what_changes": "the surface and its site", "here": "β-Si₃N₄(0001) with 6.0 NH₂ and 6.0 NH per nm²; site 1; (*N)₂(*NH)Si(CH₃); bond to *NH (a back bond)"}], "method": "The structures were to be converged with r²SCAN+rVV10 on a slab, in VASP 6.6.1, after any search for them with a learned potential.", "no_result": "The search with the potential found no path. Nor did the potential find a product that holds together.", "run_times": ["relaxations with the learned potential PET-MAD and D3(BJ) (160 atoms): 130 s on 8 vCPUs (AMD EPYC).", "r²SCAN+rVV10 relaxation in VASP, with the learned potential PET-MAD choosing the steps (160 atoms): 745 s on 16 vCPUs (AMD EPYC).", "r²SCAN+rVV10 single point in VASP, after a rough start in RPBE, 2 runs (160 atoms): 297 to 362 s each on 32 vCPUs (AMD EPYC).", "search for the lowest product with the learned potential PET-MAD and D3(BJ), 2 runs (162 atoms): 462 to 511 s each on 16 vCPUs (AMD EPYC).", "search for the step's paths with the learned potential PET-MAD and D3(BJ) (162 atoms): 7,140 s on 16 vCPUs (AMD EPYC).", "starts for a second search with the learned potential PET-MAD and D3(BJ) (162 atoms): 489 s on 8 vCPUs (AMD EPYC).", "searches for saddles and their ends with a learned potential, and not DFT (162 atoms): 162 s on one shared H100.", "r²SCAN+rVV10 relaxation in VASP, with the learned potential PET-MAD choosing the steps (160 atoms): 894 s on 32 vCPUs (Intel Xeon).", "r²SCAN+rVV10 relaxation of a molecule in VASP, with the learned potential PET-MAD choosing the steps (2 atoms): 57 s on 8 vCPUs (AMD EPYC).", "r²SCAN+rVV10 single point of a molecule in VASP, after a rough start in RPBE (2 atoms): 91 s on 8 vCPUs (AMD EPYC)."]}